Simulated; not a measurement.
{"material": "P-3m1 Sb₂Te(0001) on F-43m InAs(111)A", "family": "metals on semiconductors and insulators", "design": {"substrate": "InAs", "film": "Sb2Te", "fit": 1}, "method": "One abrupt interface between two stoichiometric slabs in vacuum, at 0 K, with the film strained to the substrate. Indices are on the axes of each space group's standard setting. Each crystal was relaxed beforehand in r²SCAN+rVV10 in VASP. The learned potential PET-MAD ranked its faces and endings, and with D3 chose the arrangement, and but for magnetic metals and some other magnets set the film's thinning and inner displacements and each slab's far face, which DFT holds as they are. r²SCAN+rVV10 in our DFT code (PAW, 480 eV, dipole correction) relaxed up to 6 Å on each side of the interface, and the same atoms of each slab alone, for up to three pairs of endings. The values are those of the pair with the highest work of separation less the cost of its two cuts, which is the potential's less what the bare slabs gain in DFT. Band edges are those of the unstrained bulk crystals in HSE06, plus any spin–orbit shift from r²SCAN in VASP, lined up by the atoms' potentials in each slab's middle, and followed to the interface along any field there.", "check_against_measurements": {"summary": "The barriers were compared with published measurements on 249 pairs, whatever face was measured and with a pair's two barriers related by its measured gap, and were 0.45 eV off for electrons and 0.53 for holes (root mean square), with the largest misses on wide gaps. Their differences between two substrates under one metal beat predicting none, though for electrons only narrowly without the gaps of over 5 eV, but those between two metals on one substrate didn't: they were 0.44 eV off against 0.38, though 70% of those measured at 0.2 eV or more had the right sign. The works were compared with those of 62 pairs, mostly from liquid drops on ceramics or glass and then raised by 28% (the median by which the solid metals' calculated surface energies exceed their liquids' measured surface tensions), and were 0.76 J/m² too high on average, most of all on nitrides, SiC and diamond, and their differences were worse than predicting none (1.04 against 0.54 J/m²). The dipole is unchecked. Where two metals' barriers were calculated to differ by 0.65 eV or more, the measured difference was typically a third of that, so a ranking of metals is the calculation's, and may not hold in real contacts. The 25 electron barriers that were calculated at 0.6 eV or less, with 1.5 eV or more for holes, were 0.5 eV too low on average. About a fifth of the library was added after this comparison: most of its magnets, ordered alloys and semimetals, every crystal of over 24 atoms, and those with Pr, Nd or a noble gas. Eleven electron barriers with those metals, seven of them Cr's, were then 0.77 eV off, or 0.43 without Cr on BN, which was 2.2 eV too low. Three more were stopped unfinished.", "properties": {"electron barrier": {"bar": "missed, with an error in a change of substrate of 0.63 eV, against a bar of 0.40 and 1.31 for predicting no change", "least_change_taken_as_resolved": "0.65 eV"}, "hole barrier": {"bar": "missed, with an error in a change of substrate of 0.80 eV, against a bar of 0.40 and 1.71 for predicting no change", "least_change_taken_as_resolved": "0.8 eV"}}, "failed": {"a barrier's change between two metals on one substrate": "an error of 0.44 eV, against a bar of 0.40 and 0.38 for predicting no change", "work of separation": "an error in a change of 1.04 J/m², against a bar of 0.45 and 0.54 for predicting no change"}}, "known_limit": "Against measurements of liquid metals on crystals with a gap, this method's works of separation did worse than predicting no change. They are those of ideal, clean faces, and can be many times the measured ones, above all on diamond, SiC and nitrides. Our DFT code often warns that a k-mesh, which is shifted off Γ, lacks the crystal's symmetry. For 107 bulk crystals with that warning, the HSE06 gaps were within 0.1 eV of VASP's. Its effect on the slabs is untested.", "warnings": ["Nothing tests how far the two crystals would react in time, or whether this interface could be grown. Other faces, endings or oxygen contents can give very different values."], "caution": "Some of these results are doubtful; see the notes after them.", "substrate": {"formula": "InAs", "space_group": "F-43m", "lattice_lengths_A": [6.088, 6.088, 6.088], "face": "(111)A", "cells_in_the_ending": 4, "outer_planes_before_relaxing": "In₃, As₄ at 0.9 Å", "on_the_relaxed_bare_face": "each element's outermost atom lies at a depth of 0.0 Å for In and 0.1 Å for As", "hse06_gap_eV": 0.29, "r2scan_rvv10_gap_without_spin_orbit_coupling_eV": 0.12, "spin_orbit_coupling_included": true, "bare_ionisation_energy_eV": 4.5, "bare_electron_affinity_eV": 4.21}, "film": {"formula": "Sb2Te", "space_group": "P-3m1", "lattice_lengths_A": [4.316, 4.316, 17.768], "face": "(0001)", "cells_in_the_ending": 1, "outer_planes_before_relaxing": "Sb, Sb at 1.5 Å", "on_the_relaxed_bare_face": "each element's outermost atom lies at a depth of 0.0 Å for Sb and 8.0 Å for Te", "note": "The lattice lengths are the unstrained crystal's, and the bare levels the strained film's.", "bare_work_function_eV": 4.31}, "fit": "4 cells of Sb₂Te(0001) on 4 of InAs(111)A, with [2-1-10] along [10-1], in 64.2 Å² and 92 atoms; the film is strained by −0.3% and −0.3% in the plane and +0.6% along its normal", "values": {"electron_barrier_eV": 0.12, "hole_barrier_eV": 0.17, "work_of_separation_J_per_m2": 0.5, "shortest_distance_across_A": 3.0, "interface_dipole_eV": -0.02}, "standard_errors": {"electron_barrier_eV": 0.2, "hole_barrier_eV": 0.2, "interface_dipole_eV": 0.2}, "definitions": {"electron_barrier_eV": "The substrate's conduction edge less the Fermi level.", "hole_barrier_eV": "The Fermi level less the substrate's valence edge.", "work_of_separation_J_per_m2": "The energy to part the interface into two relaxed slabs, with the film still strained.", "shortest_distance_across_A": "The shortest distance between an atom of the substrate and one of the film.", "interface_dipole_eV": "How far joining raises the film's levels against the substrate's, from where a common vacuum level puts them.", "standard_errors": "Rough allowances for tied endings, a field in a slab, charge in r²SCAN's bands or a semimetal's gap on the k-mesh. They aren't statistical, and leave out the method's own error."}, "search": ["the learned potential PET-MAD, with D3's dispersion, relaxed 64 placings of 4 pairs of endings, and has a work of separation of 0.58 J/m² for this one", "InAs(111)A is made neutral by a partly filled outer plane, and ends, before relaxing and in 4 cells of its face, in In₃, As₄ at 0.9 Å", "Sb₂Te ends, before relaxing and in one cell of its face, in Sb, Sb at 1.5 Å"], "other_endings": ["in the same DFT with InAs ending in As, In₄ at 2.6 Å and Sb₂Te ending in Te, Sb at 1.7 Å, which ranks 0.16 J/m² behind: electron barrier −0.25 eV, hole barrier 0.54 eV, dipole −0.30 eV and work of separation 0.49 J/m², with a bare ionisation energy of 5.22 eV for InAs, a bare work function of 4.37 eV for Sb₂Te and Te–As nearest across (its joined cell's furthest atom, of Te, moved 1.50 Å; less sure, for charge in r²SCAN's own bands, a negative barrier, a rearranged joined cell, a rearranged bare slab and the start of a reaction or of mixing)", "in the same DFT with InAs ending in As, In₄ at 2.6 Å, which ranks 0.16 J/m² behind: electron barrier −0.47 eV, hole barrier 0.76 eV, dipole −0.15 eV and work of separation 0.49 J/m², with a bare ionisation energy of 5.22 eV for InAs and Sb–As nearest across (its joined cell's furthest atom, of As, moved 1.38 Å; less sure, for charge in r²SCAN's own bands, a negative barrier, a rearranged joined cell and a rearranged bare slab)"], "bonding": "shortest distance across 3.00 Å (Sb–In, the film's atom first); contacts within 1.17 times their covalent radii and 0.7 Å of both atoms' shortest: Sb–In 4.7 per nm² at 3.00 Å", "structure": {"cell_A": [[8.609, 0.0, 0.0], [-4.305, 7.456, 0.0], [0.0, 0.0, 56.0]], "symbols": "In As As As As In In In In As As As As In In In In As As As As In In In In As As As As In In In In As As As As In In In In As As As As In In In In As As As As In In In Te Sb Te Sb Te Sb Sb Sb Sb Te Sb Te Sb Te Sb Sb Sb Sb Te Sb Te Sb Te Sb Sb Sb Sb Te Sb Te Sb Te Sb Sb Sb Sb", "substrate_atoms": 56, "positions_from_the_learned_potential_A": [[0.0, 7.45, 7.55], [2.04, 6.27, 9.06], [4.3, 2.35, 9.06], [-2.03, 6.27, 9.06], [-0.0, 2.48, 8.58], [0.0, 0.14, 9.76], [-2.02, 3.65, 9.75], [0.01, 7.45, 10.4], [2.02, 3.65, 9.76], [4.31, 7.45, 12.46], [6.46, 3.73, 12.46], [4.3, 0.0, 12.89], [2.16, 3.73, 12.46], [2.15, 1.24, 13.42], [-0.0, 4.97, 13.42], [6.46, 1.24, 13.42], [4.3, 4.97, 13.42], [2.15, 1.24, 16.05], [-0.0, 4.97, 16.05], [6.46, 1.24, 16.05], [4.3, 4.97, 16.05], [4.3, 2.49, 16.93], [2.15, 6.21, 16.93], [0.0, 2.49, 16.93], [-2.15, 6.21, 16.93], [4.3, 2.49, 19.57], [2.15, 6.21, 19.57], [0.0, 2.49, 19.57], [-2.15, 6.21, 19.57], [-2.15, 3.73, 20.44], [4.3, 7.46, 20.44], [2.15, 3.73, 20.44], [-0.0, 7.46, 20.44], [-2.15, 3.73, 23.08], [4.3, 7.46, 23.08], [2.15, 3.73, 23.08], [-0.0, 7.46, 23.08], [0.0, 4.97, 23.96], [2.15, 1.24, 23.96], [4.3, 4.97, 23.96], [6.46, 1.24, 23.96], [-0.0, 4.98, 26.62], [2.15, 1.24, 26.58], [4.31, 4.98, 26.58], [6.47, 1.24, 26.58], [2.17, 6.23, 27.5], [4.31, 2.49, 27.39], [-2.17, 6.23, 27.5], [0.0, 2.47, 27.49], [2.43, 6.38, 30.14], [4.31, 2.49, 30.04], [-2.44, 6.38, 30.15], [0.0, 2.16, 30.14], [-2.01, 3.82, 30.38], [-0.0, 7.3, 30.38], [2.01, 3.81, 30.38], [2.16, 6.22, 48.45], [0.01, 4.99, 46.77], [4.31, 0.01, 44.8], [2.16, 6.22, 42.87], [0.01, 4.98, 41.18], [4.31, 0.01, 38.6], [2.17, 6.23, 37.08], [0.01, 4.98, 34.83], [4.31, 0.01, 33.36], [-2.14, 6.22, 48.45], [4.32, 4.99, 46.77], [0.01, 0.01, 44.8], [-2.14, 6.22, 42.87], [4.31, 4.98, 41.18], [0.01, 0.01, 38.6], [-2.15, 6.23, 37.08], [4.31, 5.1, 34.71], [0.01, 0.01, 32.9], [4.31, 2.5, 48.45], [2.16, 1.26, 46.77], [2.16, 3.74, 44.8], [4.31, 2.5, 42.87], [2.16, 1.25, 41.18], [2.16, 3.74, 38.6], [4.31, 2.5, 37.06], [2.06, 1.2, 34.71], [2.16, 3.74, 33.36], [0.01, 2.5, 48.45], [6.47, 1.26, 46.77], [-2.14, 3.74, 44.8], [0.01, 2.5, 42.87], [6.46, 1.25, 41.18], [-2.14, 3.74, 38.6], [0.01, 2.49, 37.08], [6.56, 1.2, 34.71], [-2.14, 3.74, 33.36]], "relaxed_positions_A": [[0.0, 7.45, 7.55], [2.04, 6.27, 9.06], [4.3, 2.35, 9.06], [-2.03, 6.27, 9.06], [-0.0, 2.48, 8.58], [0.0, 0.14, 9.76], [-2.02, 3.65, 9.75], [0.01, 7.45, 10.4], [2.02, 3.65, 9.76], [4.31, 7.45, 12.46], [6.46, 3.73, 12.46], [4.3, 0.0, 12.89], [2.16, 3.73, 12.46], [2.15, 1.24, 13.42], [0.0, 4.97, 13.42], [6.46, 1.24, 13.42], [4.3, 4.97, 13.42], [2.15, 1.24, 16.05], [0.0, 4.97, 16.05], [6.46, 1.24, 16.05], [4.3, 4.97, 16.05], [4.3, 2.49, 16.93], [2.15, 6.21, 16.93], [0.0, 2.49, 16.93], [-2.15, 6.21, 16.93], [4.3, 2.49, 19.57], [2.15, 6.21, 19.57], [0.0, 2.49, 19.57], [-2.15, 6.21, 19.57], [-2.15, 3.73, 20.44], [4.3, 7.46, 20.44], [2.15, 3.73, 20.44], [0.0, 7.46, 20.44], [-2.15, 3.73, 23.08], [4.3, 7.46, 23.08], [2.15, 3.73, 23.08], [0.0, 7.46, 23.08], [0.0, 4.97, 23.96], [2.15, 1.24, 23.96], [4.3, 4.97, 23.96], [6.46, 1.24, 23.96], [-0.01, 4.98, 26.62], [2.15, 1.25, 26.58], [4.3, 4.98, 26.58], [6.46, 1.24, 26.58], [2.17, 6.23, 27.5], [4.31, 2.49, 27.43], [-2.18, 6.23, 27.5], [0.0, 2.47, 27.5], [2.44, 6.37, 30.15], [4.32, 2.49, 30.08], [-2.46, 6.4, 30.16], [0.01, 2.16, 30.15], [-1.99, 3.83, 30.37], [-0.0, 7.28, 30.37], [2.01, 3.82, 30.38], [2.12, 6.25, 48.49], [-0.03, 5.01, 46.8], [4.27, 0.04, 44.84], [2.12, 6.25, 42.91], [-0.04, 5.01, 41.21], [4.27, 0.04, 38.64], [2.13, 6.24, 37.12], [0.01, 4.98, 34.85], [4.33, 0.01, 33.37], [-2.19, 6.25, 48.49], [4.27, 5.01, 46.8], [-0.04, 0.04, 44.84], [-2.19, 6.25, 42.91], [4.27, 5.01, 41.21], [-0.04, 0.04, 38.64], [-2.18, 6.24, 37.12], [4.32, 5.1, 34.73], [0.01, 0.01, 32.92], [4.27, 2.52, 48.49], [2.12, 1.28, 46.8], [2.12, 3.77, 44.84], [4.27, 2.52, 42.91], [2.12, 1.28, 41.21], [2.12, 3.77, 38.64], [4.28, 2.52, 37.08], [2.06, 1.19, 34.73], [2.18, 3.73, 33.37], [-0.04, 2.52, 48.49], [6.42, 1.28, 46.8], [-2.19, 3.77, 44.84], [-0.04, 2.52, 42.91], [6.42, 1.28, 41.21], [-2.19, 3.77, 38.64], [-0.02, 2.52, 37.12], [6.57, 1.19, 34.74], [-2.14, 3.73, 33.37]], "largest_force_eV_per_A": 0.04}, "notes_on_the_results": {"warnings": ["InAs's bare levels, and so the dipole, are those of its partly filled plane, and may be far from a real surface's. So may the line-up, where the crystals hardly bond.", "r²SCAN all but closes InAs's gap, so its edges are less sure.", "The Fermi level has reached r²SCAN's own conduction band, whose carriers hold it back, so the barriers are less sure. The edges are read just behind the relaxed atoms.", "Sb₂Te has few states at its Fermi level, which its faces, strain or doping can therefore move, and it's calculated without spin–orbit coupling. On this k-mesh its slab shows a gap of 0.14 eV, within which that level is unsure, and the standard errors allow half of it."]}, "run_times": ["structure search with the learned potential PET-MAD and D3 (92 atoms): 160 s on 16 vCPUs (AMD EPYC).", "r²SCAN+rVV10 potentials and edges of a bulk crystal in our DFT code (2 atoms): 4 s on 16 vCPUs (AMD EPYC).", "HSE06 band edges of a bulk crystal in our DFT code (2 atoms): 6 s on 16 vCPUs (AMD EPYC).", "r²SCAN+rVV10 relaxation of a slab in our DFT code, 7 runs (36 to 92 atoms): 25 to 243 s each on 16 vCPUs (Intel Xeon).", "r²SCAN+rVV10 single point of a slab in our DFT code, 3 runs (92 atoms): 384 to 694 s each on 60 vCPUs (Intel Xeon).", "r²SCAN+rVV10 single point of a slab in our DFT code, 4 runs (36 to 56 atoms): 106 to 358 s each on 16 vCPUs (Intel Xeon)."]}